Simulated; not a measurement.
{"property": "segregation of a dopant, solute or vacancy to a planar fault", "host": "Si", "host_structure": "diamond-cubic", "fault": "coherent twin boundary on (1 1 1)", "guest": "interstitial Ni, neutral", "series": ["Interstitials at the coherent twin boundary on (1 1 1) in diamond-cubic Si"], "definition": "A segregation energy is that of the cell with the guest at a site, less that with it at the reference, 9.3 Å from the fault's middle. A negative one means that the fault binds the guest. The record is for this charge alone, which needn't be the stable one.", "method": "r²SCAN in VASP 6.6.1, with plane waves and PAW, in a fixed periodic cell of 288 sites, in which the faults lie 19 Å apart and the guest 13.3 Å from its images. The learned potential PET-MAD, which knows no charge, relaxed 18 starts, in the empty spheres and bonds near the fault and far from it. r²SCAN relaxed every atom from 10 starts, among them the potential's lowest forms, shaken and without symmetry. It took the PAW files Si and Ni, and our own optimiser moved the atoms. Any Bader charges are critic2's, on VASP's grid, and any moments are within the PAW spheres. The plane waves had a cutoff of 350 eV, with Gaussian smearing of 0.01 eV, and energies are taken to zero width. The k-mesh was 2×2×1, shifted off Γ. Each final structure was run with and without spin, unless it had closed shells and a gap of over 0.4 eV, and the lower state kept. HSE06 and PBEsol repeated the main sites as single points on r²SCAN's structures, at 350 and 350 eV. The structures were scaled by 0.999 for PBEsol, which brings the pure host to that functional's own volume. HSE06 began from r²SCAN's spin, at the one k-point (¼, ¼, ¼) and with a coarser grid for the orbitals, and its energies add r²SCAN's change from those to its own mesh and grid. There is no spin–orbit coupling, and no vibration or temperature. Neighbours are listed out to 2.87 Å, or to 1.22 times the nearest one's distance if that is more. The clean fault's and the perfect crystal's values are from smaller cells, with their own meshes and cutoffs.", "known_errors": "No segregation energy has been checked against a measurement. Wider or longer cells moved ten guests' energies by 0.003 eV (3%) on average, and at most by 0.019. A search with about three times the starts, and harder shakes, changed one of 32 cases drawn at random by over 0.01 eV: an interstitial H, by 0.08. None of those guests had a lone pair. Any checks and tests that are quoted were made in another program, our DFT code, on like cells. On 33 cases in semiconductors, the two programs' segregation energies differed on average by 0.005 eV (2%) in r²SCAN and 0.004 (2%) in HSE06, and at most by 0.04 of 1.5 eV.", "segregation_energy_on_the_lowest_site_found_in_the_fault's_own_layers_eV": {"r2SCAN": -0.347, "HSE06": -0.271, "PBEsol": -0.381}, "agreement": "The methods agree on the sign. They span 0.11, or 33% of their mean size.", "sites": [{"height_ang": 0.0, "segregation_energy_eV": {"r2SCAN": -0.347, "HSE06": -0.271, "PBEsol": -0.381}, "r2SCAN": {"neighbours_ang": "2 Si at 2.216, 4 Si at 2.475, 2 Si at 2.488", "bader_charge_e": -0.3, "gap_on_a_mesh_that_misses_the_band_edges_eV": 0.94}}, {"height_ang": -1.39, "segregation_energy_eV": {"r2SCAN": -0.123}, "r2SCAN": {"neighbours_ang": "3 Si at 2.291, 3 Si at 2.334", "bader_charge_e": -0.3, "gap_on_a_mesh_that_misses_the_band_edges_eV": 0.88}}, {"height_ang": -3.04, "segregation_energy_eV": {"r2SCAN": -0.02}, "r2SCAN": {"neighbours_ang": "3 Si at 2.287, 2 Si at 2.362, 1 Si at 2.367", "bader_charge_e": -0.3, "gap_on_a_mesh_that_misses_the_band_edges_eV": 0.92}}, {"height_ang": -6.39, "segregation_energy_eV": {"r2SCAN": 0.002}, "r2SCAN": {"neighbours_ang": "3 Si at 2.290, 3 Si at 2.355", "bader_charge_e": -0.3, "gap_on_a_mesh_that_misses_the_band_edges_eV": 0.92}}, {"height_ang": 9.01, "segregation_energy_eV": {"r2SCAN": 0.118}, "r2SCAN": {"neighbours_ang": "1 Si at 2.360, 1 Si at 2.396, 1 Si at 2.402, 1 Si at 2.411, 1 Si at 2.671, 1 Si at 2.680, 1 Si at 2.692, 1 Si at 2.730, 1 Si at 2.745, 1 Si at 2.754", "bader_charge_e": 0.0, "gap_on_a_mesh_that_misses_the_band_edges_eV": 0.99}}, {"height_ang": -9.33, "role": "the reference", "stands_at_eV": 0.0, "r2SCAN": {"neighbours_ang": "3 Si at 2.290, 3 Si at 2.354", "bader_charge_e": -0.3, "gap_on_a_mesh_that_misses_the_band_edges_eV": 0.93}}, {"height_ang": -9.43, "segregation_energy_eV": {"r2SCAN": 0.009}, "r2SCAN": {"neighbours_ang": "6 Si at 2.309", "bader_charge_e": -0.4, "gap_on_a_mesh_that_misses_the_band_edges_eV": 0.91}}], "relaxation_volume_at_the_reference_from_the_cell's_pressure_r2SCAN_ang3": 4.1, "clean_fault_r2SCAN": {"energy_mJ_per_m2": 19.0, "expansion_along_the_normal_ang": 0.017, "volume_for_each_site_ang3": 20.14}, "perfect_crystal_r2SCAN": {"space_group": "Fd-3m (227)", "unstrained_cell_to_which_the_indices_refer": {"a_ang": 5.44, "b_ang": 5.44, "c_ang": 5.44, "alpha": 90.0, "beta": 90.0, "gamma": 90.0}, "bulk_modulus_at_fixed_shape_and_sites_GPa": 98, "unstrained_gap_on_its_own_denser_mesh_eV": 0.78}, "structures_r2SCAN": {"about": "The atoms are those nearest the guest, in Å from it, with z along the fault's normal.", "cell_ang": [[11.54, -6.663, 0.0], [0.0, 13.325, 0.0], [0.0, 0.0, 37.723]], "at_a_height_of_0.0_ang": ["Ni 0.000 0.000 0.000", "Si -0.001 0.011 -2.216", "Si -0.001 0.011 2.216", "Si 1.872 -1.071 -1.213", "Si 1.872 -1.071 1.214", "Si -1.873 -1.071 1.214", "Si -1.873 -1.072 -1.214", "Si 0.000 2.172 -1.213", "Si 0.000 2.172 1.213", "Si -1.912 -3.309 -1.964", "Si -1.912 -3.309 1.963", "Si 1.912 -3.308 -1.964", "Si 1.912 -3.308 1.963", "Si 3.829 0.013 -1.963", "Si 3.829 0.013 1.963", "Si -3.830 0.013 -1.963", "Si -3.830 0.013 1.963", "Si 1.917 3.325 -1.963", "Si 1.917 3.325 1.963", "Si -1.918 3.325 -1.963", "Si -1.918 3.326 1.963"], "at_the_reference": ["Ni 0.000 0.000 0.000", "Si -1.231 -1.575 1.115", "Si 0.750 -0.431 -2.121", "Si 0.750 1.856 1.113", "Si -1.230 -1.531 -1.296", "Si -1.230 0.712 1.875", "Si 0.712 1.833 -1.297", "Si 2.619 -1.511 1.070", "Si 0.716 -2.654 1.877", "Si 2.657 -1.533 -1.293", "Si 2.658 0.709 1.877", "Si -3.144 1.816 1.079", "Si -3.144 -0.413 -2.073", "Si -1.213 2.931 -2.073", "Si -3.124 1.805 -1.278"]}, "run_times": ["r²SCAN relaxation of the perfect crystal, in VASP (2 atoms): 40 s on 16 vCPUs (AMD EPYC).", "r²SCAN relaxation of a fault, with single points of it and of the perfect crystal, in VASP (24 atoms): 175 s on 32 vCPUs (Intel Xeon).", "a search of a guest's sites and forms on the learned potential PET-MAD (288 atoms): 268 s on 16 vCPUs (AMD EPYC).", "r²SCAN runs of the wide cell without a guest, in VASP, 2 runs (288 atoms): 974 to 2,987 s each on 32 vCPUs (AMD EPYC).", "r²SCAN relaxation and single point of a guest at one site, in VASP, 10 runs (289 atoms): 3,866 to 15,600 s each on 32 vCPUs (AMD EPYC, Intel Xeon).", "HSE06 single points on r²SCAN's structures, in VASP, 2 runs (289 atoms): 6,278 to 14,163 s each on 32 vCPUs (AMD EPYC).", "PBEsol search for the perfect crystal's volume, in VASP (2 atoms): 10 s on 16 vCPUs (Intel Xeon).", "PBEsol single points on r²SCAN's structures, in VASP, 2 runs (289 atoms): 1,286 to 1,314 s each on 32 vCPUs (AMD EPYC)."]}